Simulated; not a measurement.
{"title": "Diffusion of Ta through TiSi₂, as an interstitial", "series": ["Guests in TiSi₂, between the sites", "Ta in silicides, between the sites"], "method": "Plane-wave PAW DFT in our DFT code, in a neutral periodic cell of the ideal crystal, of fixed size, at 0 K, with no zero-point energy or spin–orbit coupling. The learned potential PET-OMat-S 1.0 proposed starting structures, and gives none of the values. r²SCAN relaxed them with quicker settings: a 2×2×2 k-mesh, a smearing of 0.2 eV, coarser grids, larger cores for a host's late metals, and plane waves that fade out around 390 eV. r²SCAN's energies are single points at those structures, on a 6×6×5 mesh (interpolated from a coarser one) with that cutoff at 390 eV and a search for lower electronic and magnetic states, and are extrapolated from a smearing of 0.1 eV to none. PBEsol, RPBE and optB86b-vdW gave single points on the coarse mesh, with spin only where r²SCAN has moments and with those structures stretched to each one's own lattice, and take r²SCAN's correction for the mesh. As a second code, VASP repeated r²SCAN's single points on the coarse mesh, at 600 eV and with its own PAW datasets, and takes the same correction. It's left out where its run seems to have lost the guest's moment, or didn't converge. Tantalum has 13 valence electrons.", "search": "The potential found 19 forms and tried 84 paths between them. r²SCAN then made 21 relaxations, screened the saddles that could matter by single points, and made 6 climbing-image elastic bands, from bent starts. No saddle's vibrations were calculated. The search lets the guest push out a host atom that stays near, but adds no other defect to the ideal crystal. This is diffusion through the perfect lattice, while in a real film grain boundaries are often much faster.", "definitions": "The migration barrier is the highest saddle of the lowest path found on which the guest can travel without end, over the defect's lowest form. The highest saddle over the guest's own element is the solution energy plus the barrier. The guest comes from body-centred cubic Ta. A relaxation volume is by how much the defect would swell the crystal at a fixed shape (which the bulk modulus also assumes), and directions are on the conventional cell's three axes.", "known_errors": "Interstitials' barriers in compounds haven't been checked against measurements. In tests, a final mesh 1.6 times as dense moved 9 barriers by 0.01 eV on average (0.4% of their size, and 0.03 eV at most), and 21 vacancies' formation energies by 0.03 eV on average (1.4% of their size, and 0.13 eV at most). Cells of twice the size moved 14 barriers by 0.09 eV on average (3.0% of their size, and 0.39 eV at most), and 12 vacancies' formation energies by 0.07 eV on average (2.3% of their size, and 0.29 eV at most). VASP in our DFT code's place moved 7 barriers by 0.01 eV on average (0.3% of their size, and 0.02 eV at most), and 4 vacancies' formation energies by 0.01 eV on average (0.3% of their size, and 0.02 eV at most). The search can miss a lower path or form. Of 53 routes that a test searched again, twice as hard and with other potentials, 4 ended with a saddle or a resting form over 0.1 eV lower, and 2 with one that much higher, by up to 23% of the barrier. ", "host": {"name": "TiSi₂", "structure": "the C54 phase", "space_group": "Fddd (70)", "r²SCAN lattice constants, Å": [4.779, 8.227, 8.523], "r²SCAN bulk modulus, GPa": 151, "supercell": "96 sites, at least 11.85 Å from their images", "formation energy, eV per atom": {"r²SCAN": -0.53, "PBEsol": -0.67, "RPBE": -0.52, "optB86b-vdW": -0.55, "r²SCAN in VASP": -0.52}, "r²SCAN mean Bader charges, e": {"Ti": 1.25, "Si": -0.62}, "r²SCAN chemical potentials, in eV from the pure elements'": {"Ti-rich": {"Ti": 0.0, "Si": -0.79}, "Si-rich": {"Ti": -1.59, "Si": 0.0}}}, "values": {"migration barrier, eV": {"r²SCAN": 1.64, "PBEsol": 1.61, "RPBE": 1.49, "optB86b-vdW": 1.55, "r²SCAN in VASP": 1.63}, "solution energy, eV": {"r²SCAN": 2.64, "PBEsol": 2.93, "RPBE": 2.71, "optB86b-vdW": 2.7, "r²SCAN in VASP": 2.62}, "highest saddle over the guest's own element, eV": {"r²SCAN": 4.28, "PBEsol": 4.54, "RPBE": 4.19, "optB86b-vdW": 4.25, "r²SCAN in VASP": 4.25}, "directions": "That barrier is for travel along [1 0 1] or any equivalent.", "migration barrier in all three dimensions, eV": {"r²SCAN": 1.85, "PBEsol": 1.86, "RPBE": 1.67, "optB86b-vdW": 1.73, "r²SCAN in VASP": 1.85}, "with the guest never resting on a host atom's site": {"lowest such form over the lowest of all, eV": {"r²SCAN": 0.51, "PBEsol": 0.53, "RPBE": 0.47, "optB86b-vdW": 0.49, "r²SCAN in VASP": 0.51}, "migration barrier from that form, eV": {"r²SCAN": 1.34, "PBEsol": 1.33, "RPBE": 1.2, "optB86b-vdW": 1.24, "r²SCAN in VASP": 1.34}}, "agreement": "r²SCAN, PBEsol, RPBE and optB86b-vdW put the migration barrier from 1.49 to 1.64 eV, a spread of 9% of r²SCAN's value."}, "rates": {"about": "Each is log₁₀ of a rate in s⁻¹, as ν exp(−E/kT) with that functional's energy. ν is 2.5 THz, the frequency in a sine-shaped well of the limiting hop's r²SCAN height, length and mass. That leaves out the entropy and the number of equivalent hops, which can add two or more decades, and an error of 0.1 eV is 0.75 decades at 400 °C.", "one interstitial's passages over the highest saddle": {"100 °C": {"r²SCAN": -9.8, "PBEsol": -9.3, "RPBE": -7.7, "optB86b-vdW": -8.6}, "400 °C": {"r²SCAN": 0.1, "PBEsol": 0.4, "RPBE": 1.3, "optB86b-vdW": 0.8}, "800 °C": {"r²SCAN": 4.7, "PBEsol": 4.9, "RPBE": 5.4, "optB86b-vdW": 5.1}}}, "the lowest form, in r²SCAN": {"form": "The guest is on a site of Ti, 0.02 Å from its centre. Empty or shared sites: Si (2.5 Å from the guest), Si (4.5 Å from the guest). An atom of Si (2.6 Å from the guest) lies off the sites, 2.25 Å from an atom of Si. An atom of Ti (3.4 Å from the guest) lies off the sites, 2.39 Å from an atom of Si. An atom of Si (5.3 Å from the guest) lies off the sites, 2.26 Å from an atom of Si.", "guest's nearest atoms' distances, Å": {"Si": [2.57, 2.58, 2.58, 2.59, 2.75, 2.75, 2.77, 2.79, 2.81, 3.02], "Ti": [3.18, 3.2, 3.23, 3.29]}, "guest's Bader charge, e": 0.9, "guest's Bader volume, Å³": 14.5, "guest's moment, μB": 0.0, "relaxation volume, Å³": 23.8, "atoms around the guest (x y z from it, Å)": "Si 1.22 -0.71 -2.14; Si 1.21 0.75 2.15; Si -1.20 -0.73 2.17; Si -2.09 0.19 -1.51; Si 0.01 2.75 0.02; Si 2.40 -1.35 0.00; Si 2.43 1.33 0.03; Si -2.33 -1.54 0.12; Si 0.02 -2.81 0.00; Si -2.55 1.60 0.22; Ti 1.19 -2.05 2.13; Ti -1.17 2.04 2.17; Ti -1.20 -2.10 -2.14; Ti 1.35 2.16 -2.10; Ti -0.59 1.01 -3.18"}, "the highest saddle, in r²SCAN": {"on a hop in which": "an atom of Si moves 2.97 Å, an atom of Si moves 1.88 Å, an atom of Si moves 1.85 Å, the guest moves 1.35 Å, an atom of Si moves 1.12 Å and an atom of Si moves 1.03 Å", "guest's nearest atoms' distances, Å": {"Si": [2.61, 2.65, 2.68, 2.71, 2.83, 2.97, 3.0, 3.13, 3.23], "Ti": [2.63, 2.66, 2.76, 2.78, 2.88]}, "guest's Bader charge, e": 0.41, "guest's Bader volume, Å³": 16.0, "guest's moment, μB": 0.0, "relaxation volume, Å³": 27.9, "atoms around the guest (x y z from it, Å)": "Si -1.19 -0.78 2.19; Ti -1.17 0.60 -2.28; Si 1.26 -0.78 -2.19; Ti 1.31 0.61 2.23; Si -2.33 1.32 -0.09; Si 2.27 1.47 -0.14; Ti 0.08 2.76 -0.02; Ti -2.35 -1.48 -0.01; Si -0.01 -2.83 -0.13; Ti 2.49 -1.45 -0.03; Si 0.91 -2.09 1.91; Si -1.07 1.88 2.07; Si 1.15 1.90 -2.21; Si -1.12 -2.10 -2.18"}, "path": {"about": "Energies here are r²SCAN's with the quicker settings, over form A, which is the lowest with the final ones. These hops can be repeated without end, and each round advances the guest by 2.44 Å along [1 0 1] on average.", "forms": {"A": {"energy, eV": 0.0, "form": "The guest is on a site of Ti, 0.02 Å from its centre. Empty or shared sites: Si (2.5 Å from the guest), Si (4.5 Å from the guest). An atom of Si (2.6 Å from the guest) lies off the sites, 2.25 Å from an atom of Si. An atom of Ti (3.4 Å from the guest) lies off the sites, 2.39 Å from an atom of Si. An atom of Si (5.3 Å from the guest) lies off the sites, 2.26 Å from an atom of Si."}, "B": {"energy, eV": 0.51, "form": "The guest lies off the sites, 1.26 Å from the nearest. Empty or shared sites: Si (1.3 Å from the guest), Si (1.3 Å from the guest). An atom of Si (2.4 Å from the guest) lies off the sites, 2.25 Å from an atom of Si. An atom of Si (2.4 Å from the guest) lies off the sites, 2.26 Å from an atom of Si."}, "C": {"energy, eV": 1.04, "form": "The guest is on a site of Si, 0.28 Å from its centre. Empty or shared site: Si (3.4 Å from the guest). An atom of Si (2.6 Å from the guest) lies off the sites, 2.23 Å from an atom of Si. An atom of Si (4.1 Å from the guest) lies off the sites, 2.21 Å from an atom of Si."}, "D": {"energy, eV": 1.1, "form": "The guest is on a site of Si, 0.38 Å from its centre. Empty or shared site: Si (5.1 Å from the guest). An atom of Si (4.3 Å from the guest) lies off the sites, 2.23 Å from an atom of Si. An atom of Si (5.2 Å from the guest) lies off the sites, 2.25 Å from an atom of Si."}, "E": {"energy, eV": 1.42, "form": "The guest is on a site of Si, 0.14 Å from its centre. Empty or shared site: Si (2.8 Å from the guest). An atom of Si (3.4 Å from the guest) lies off the sites, 2.23 Å from an atom of Si. An atom of Si (3.4 Å from the guest) lies off the sites, 2.23 Å from an atom of Si."}}, "hops": [{"from": "B", "to": "C", "in which": "an atom of Si moves 2.97 Å, an atom of Si moves 1.88 Å, an atom of Si moves 1.85 Å, the guest moves 1.35 Å, an atom of Si moves 1.12 Å and an atom of Si moves 1.03 Å", "top, eV": 1.63}, {"from": "C", "to": "D", "in which": "an atom of Si moves 1.59 Å, an atom of Si moves 1.45 Å, an atom of Si moves 1.3 Å and an atom of Si moves 1.09 Å", "top, eV": 1.43}, {"from": "D", "to": "E", "in which": "an atom of Si moves 1.33 Å", "top, eV": 1.46}, {"from": "E", "to": "D", "in which": "an atom of Si moves 1.33 Å", "top, eV": 1.46}, {"from": "D", "to": "C", "in which": "an atom of Si moves 1.59 Å, an atom of Si moves 1.45 Å, an atom of Si moves 1.3 Å and an atom of Si moves 1.09 Å", "top, eV": 1.43}, {"from": "C", "to": "B", "in which": "an atom of Si moves 2.97 Å, an atom of Si moves 1.88 Å, an atom of Si moves 1.85 Å, the guest moves 1.35 Å, an atom of Si moves 1.12 Å and an atom of Si moves 1.03 Å", "top, eV": 1.63}]}, "run_times": ["r²SCAN relaxation of the perfect supercell, in our DFT code (96 atoms): 31 s on 16 vCPUs (AMD EPYC).", "r²SCAN single points at the full cutoff, on the fine mesh with a search for lower electronic states, and on the coarse mesh, in our DFT code, 6 runs (96 to 97 atoms): 373 to 498 s each on 16 vCPUs (AMD EPYC).", "single points in PBEsol, RPBE, optB86b-vdW, in our DFT code (96 atoms): 50 s on 8 vCPUs (AMD EPYC).", "relaxations of a reference crystal or molecule in each functional, in our DFT code, 8 runs (1 to 8 atoms): 5 to 85 s each on 8 vCPUs (AMD EPYC).", "a search for forms and paths with the learned potential PET-OMat-S 1.0, which only proposes structures, 2 runs (97 atoms): 811 to 1,115 s each on 8 vCPUs (AMD EPYC).", "a stretch of the search for the lowest path, which is many r²SCAN relaxations and elastic bands, in our DFT code, 2 runs (97 atoms): 3 to 2,808 s each on 16 vCPUs (AMD EPYC, Intel Xeon).", "r²SCAN single points at the full cutoff, on the fine mesh with a search for lower electronic states, and on the coarse mesh, in our DFT code (97 atoms): 26 s on one H100.", "single points in PBEsol, RPBE, optB86b-vdW, in our DFT code (97 atoms): 30 s on one H100."]}